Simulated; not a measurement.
{"formula": "La6Mg23Ge", "space_group": "Fm-3m", "property": "Bader charges", "method": {"name": "r²SCAN, with Bader's analysis of the density", "program": "our DFT code", "known_error": "In our tests on over 100 crystals, our DFT code's and VASP's mean charges of an element differed by 0.01 e in the median, and by about 0.3 e at most, in perchlorates, where our DFT code's match a calculation with all the electrons."}, "notes": ["Sites are numbered by element in the order of the structure's list, and are given only where an element's atoms differ by 0.05 e or more.", "A Bader charge is not an oxidation state: in a salt it's usually smaller, and in an alloy it also counts how the atoms share the space.", "Our own script averages the atoms' charges, and gives any maximum of the density on a bond between two like atoms of a non-metal or metalloid to those atoms.", "Electrons between the atoms, as in an electride, count as an atom's unless the density has a maximum there."], "values": {"mean_charges_e": {"La": 1.12, "Mg": -0.21, "Ge": -1.92}, "charges_of_unlike_sites_e": {"Mg1": 0.4, "Mg2": 0.01, "Mg3": 0.06, "Mg4": -0.72}, "mean_basin_volumes_Å3": {"La": 29.3, "Mg": 25.1, "Ge": 35.6}}, "structure": {"cell": {"a": 14.672}, "sites": [["La", "24e", 0.2931, 0, 0], ["Mg", "4a", 0, 0, 0], ["Mg", "24d", 0, 0.25, 0.25], ["Mg", "32f", 0.1226, 0.1226, 0.1226], ["Mg", "32f", 0.3274, 0.3274, 0.3274], ["Ge", "4b", 0.5, 0.5, 0.5]], "relaxed_in": "r²SCAN", "starting_structure": "a guess, made by putting other elements into another crystal's structure, and relaxing or resizing it with learned potentials"}, "ground_state": {"method": "r²SCAN", "program": "our DFT code", "energy_above_hull_meV_per_atom": 0, "magnetic_order": "none"}, "run_times": {"this_property": ["Our DFT code, r²SCAN single point with Bader charges (30 atoms, 5×5×5 k-mesh): 31 s on 16 vCPUs (AMD EPYC)."]}}